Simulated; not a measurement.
{"series": "Core-level shifts of the host's atoms around an interstitial guest next to Si on a site of N in β-Si₃N₄", "what_changes": "the guest and the charge, and with them at times the shape or the kind of site", "about": "These values are gathered from the members' own records, and the series may have further members that aren't given here. A pair of members is compared in the methods that have both. The methods disagree on it if two put it in opposite orders, each by more than any stated margin, and it's otherwise too close to tell if one is within that margin. Signs are counted likewise. A percentage is null where the mean size is within the margin. Agreement between methods doesn't show that they're right.", "quantities": [{"quantity": "the Si 2p shift of the defect's own Si, or else of the one whose bonds it changes most, or if our count of bonds finds none, of the one within 5.5 Å that has the largest initial-state shift, against its own site in the perfect crystal (or, if it's on none, the mean of the sites), in eV", "methods_and_checks": ["Each is a ΔSCF shift in VASP, with a whole core hole, on r²SCAN's structure in a cell of 168 sites, and is positive for a higher binding energy. A small v is a vacancy. This method missed its lab check: r²SCAN's shifts of hosts' atoms were a mean 56% off those measured for the same bonds at surfaces, at interfaces and in films, mostly too large at charged defects and too small at neutral ones, and its shifts of guests were 89% off. That of Si–H in silicon had the wrong sign, and no metal's line was checked. In our tests on a few gas molecules, the frozen core of this PAW file for Si made Si 2p shifts about 10% larger than all-electron ΔSCF's in PySCF with bonds to F or Cl, and about 20% with bonds to O."], "members": [{"member": "Si_N–H_i(0)", "note": "The Si is part of the defect itself, on no site of Si's own or sharing one, and has 1 H at 1.48 Å and 3 Si at 2.12 to 2.14 Å. The site of N that holds Si is of kind 1 of 2, which has 3 Si at 1.73 to 1.74 Å in the perfect crystal.", "r²SCAN": -3.97, "HSE06": -3.9, "PBEsol": -3.64}, {"member": "Si_N–O_i(-1)", "note": "The Si is part of the defect itself, on no site of Si's own or sharing one, and has 1 O at 1.64 Å and 3 Si at 2.13 to 2.14 Å. The site of N that holds Si is of kind 1 of 2, which has 3 Si at 1.73 to 1.74 Å in the perfect crystal.", "r²SCAN": -4.17, "HSE06": -4.11, "PBEsol": -3.85}, {"member": "Si_N–O_i(-3)", "note": "The Si is part of the defect itself, on no site of Si's own or sharing one, and has 4 Si at 2.22 to 2.48 Å, 1 O at 2.70 Å and 3 N at 2.78 to 2.88 Å. The empty site of N is of kind 1 of 2, which has 3 Si at 1.73 to 1.74 Å in the perfect crystal.", "r²SCAN": -6.62, "HSE06": -6.57, "PBEsol": -6.07}], "agreement": {"margin": 0.1, "all methods": {"on_each_member's_sign": {"agree": 3, "disagree": 0}, "on_each_pair's_order": {"agree": 3, "disagree": 0}}, "HSE06 against r²SCAN": {"on_each_member's_sign": {"agree": 3, "disagree": 0}, "on_each_pair's_order": {"agree": 3, "disagree": 0}, "mean_difference": 0.06, "mean_absolute_difference_as_percent_of_the_mean_size": 1.2, "mean_absolute_difference_in_changes_between_members_as_percent_of_their_mean_size": 0.8}, "PBEsol against r²SCAN": {"on_each_member's_sign": {"agree": 3, "disagree": 0}, "on_each_pair's_order": {"agree": 3, "disagree": 0}, "mean_difference": 0.4, "mean_absolute_difference_as_percent_of_the_mean_size": 8.1, "mean_absolute_difference_in_changes_between_members_as_percent_of_their_mean_size": 8.7}}}, {"quantity": "the N 1s shift of any N that is bonded to H, or else of the defect's own N, or else of the one whose bonds it changes most, or if our count of bonds finds none, of the one within 5.5 Å that has the largest initial-state shift, against its own site in the perfect crystal (or, if it's on none, the mean of the sites), in eV", "methods_and_checks": ["Each is a ΔSCF shift in VASP, with a whole core hole, on r²SCAN's structure in a cell of 168 sites, and is positive for a higher binding energy. A small v is a vacancy. This method missed its lab check: r²SCAN's shifts of hosts' atoms were a mean 56% off those measured for the same bonds at surfaces, at interfaces and in films, mostly too large at charged defects and too small at neutral ones, and its shifts of guests were 89% off. That of Si–H in silicon had the wrong sign, and no metal's line was checked."], "members": [{"member": "Si_N–H_i(0)", "note": "The N is on or near a site of its own, 4.7 Å from the nearest part of the defect, and has 3 Si at 1.76 Å. It was chosen for its initial-state shift. The site of N that holds Si is of kind 1 of 2, which has 3 Si at 1.73 to 1.74 Å in the perfect crystal. Another N shifts the other way, by -0.28 eV in r²SCAN.", "r²SCAN": 0.33, "HSE06": 0.35, "PBEsol": 0.34}, {"member": "Si_N–O_i(-1)", "note": "The N is on or near a site of its own, 2.5 Å from the nearest part of the defect, and has 3 Si at 1.68 to 1.81 Å. It was chosen for its initial-state shift. The site of N that holds Si is of kind 1 of 2, which has 3 Si at 1.73 to 1.74 Å in the perfect crystal.", "r²SCAN": -1.2, "HSE06": -1.19, "PBEsol": -1.14}, {"member": "Si_N–O_i(-3)", "note": "The N is on or near a site of its own, 2.8 Å from the nearest part of the defect, and has 3 Si at 1.67 to 1.88 Å. It was chosen for its initial-state shift. The empty site of N is of kind 1 of 2, which has 3 Si at 1.73 to 1.74 Å in the perfect crystal.", "r²SCAN": -2.65, "HSE06": -2.63, "PBEsol": -2.52}], "agreement": {"margin": 0.1, "all methods": {"on_each_member's_sign": {"agree": 3, "disagree": 0}, "on_each_pair's_order": {"agree": 3, "disagree": 0}}, "HSE06 against r²SCAN": {"on_each_member's_sign": {"agree": 3, "disagree": 0}, "on_each_pair's_order": {"agree": 3, "disagree": 0}, "mean_difference": 0.0167, "mean_absolute_difference_as_percent_of_the_mean_size": 1.2, "mean_absolute_difference_in_changes_between_members_as_percent_of_their_mean_size": 0.3}, "PBEsol against r²SCAN": {"on_each_member's_sign": {"agree": 3, "disagree": 0}, "on_each_pair's_order": {"agree": 3, "disagree": 0}, "mean_difference": 0.0667, "mean_absolute_difference_as_percent_of_the_mean_size": 4.8, "mean_absolute_difference_in_changes_between_members_as_percent_of_their_mean_size": 4.0}}}]}